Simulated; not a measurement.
{"material": "Pnnm CuSe₂(010) on R-3m KLaO₂(10-14)", "family": "metals on semiconductors and insulators", "design": {"substrate": "KLaO2", "film": "CuSe2", "fit": 1}, "method": "One abrupt interface between two stoichiometric slabs in vacuum, at 0 K, with the film strained to the substrate. Each crystal was relaxed beforehand in r²SCAN+rVV10 in VASP. The learned potential PET-MAD ranked its faces and endings, and with D3 chose the arrangement, and but for a ferromagnet set the film's thinning and inner displacements and each slab's far face, which DFT holds as they are. r²SCAN+rVV10 in our DFT code (PAW, 480 eV, dipole correction) relaxed up to 6 Å on each side of the interface, and the same atoms of each slab alone, for up to three pairs of endings. The values are those of the pair with the highest work of separation less what its two cuts cost in the potential. Band edges are those of the unstrained bulk crystals in HSE06, plus any spin–orbit shift from r²SCAN in VASP, lined up by the atoms' potentials in each slab's middle, and followed to the interface along any field there.", "check_against_measurements": {"summary": "The barriers were compared with published measurements on 249 pairs, whatever face was measured and with a pair's two barriers related by its measured gap, and were 0.45 eV off for electrons and 0.53 for holes (root mean square), with the largest misses on wide gaps. Their differences between two substrates under one metal beat predicting none, though for electrons only narrowly without the gaps of over 5 eV, but those between two metals on one substrate didn't: they were 0.44 eV off against 0.38, though 70% of those measured at 0.2 eV or more had the right sign. The works were compared with those of 62 pairs, mostly from liquid drops on ceramics or glass and then raised by 28% (the median by which the solid metals' calculated surface energies exceed their liquids' measured surface tensions), and were 0.76 J/m² too high on average, most of all on nitrides, SiC and diamond, and their differences were worse than predicting none (1.04 against 0.54 J/m²). The dipole is unchecked. Where two metals' barriers were calculated to differ by 0.65 eV or more, the measured difference was typically a third of that, so a ranking of metals is the calculation's, and may not hold in real contacts. The 25 electron barriers that were calculated at 0.6 eV or less, with 1.5 eV or more for holes, were 0.5 eV too low on average. About a fifth of the library was added after this comparison: most of its magnets, ordered alloys and semimetals, every crystal of over 24 atoms, and those with Pr, Nd or a noble gas. Eleven electron barriers with those metals, seven of them Cr's, were then 0.77 eV off, or 0.43 without Cr on BN, which was 2.2 eV too low. Three more were stopped unfinished.", "properties": {"electron barrier": {"bar": "missed, with an error in a change of substrate of 0.63 eV, against a bar of 0.40 and 1.31 for predicting no change", "least_change_taken_as_resolved": "0.65 eV"}, "hole barrier": {"bar": "missed, with an error in a change of substrate of 0.80 eV, against a bar of 0.40 and 1.71 for predicting no change", "least_change_taken_as_resolved": "0.8 eV"}}, "failed": {"a barrier's change between two metals on one substrate": "an error of 0.44 eV, against a bar of 0.40 and 0.38 for predicting no change", "work of separation": "an error in a change of 1.04 J/m², against a bar of 0.45 and 0.54 for predicting no change"}}, "known_limit": "Against measurements of liquid metals on crystals with a gap, this method's works of separation did worse than predicting no change. They are those of ideal, clean faces, and can be many times the measured ones, above all on diamond, SiC and nitrides. Our DFT code often warns that a k-mesh, which is shifted off Γ, lacks the crystal's symmetry. For 107 bulk crystals with that warning, the HSE06 gaps were within 0.1 eV of VASP's. Its effect on the slabs is untested.", "warnings": ["Nothing tests whether the two crystals would react, or whether this interface could be grown. Other faces, endings or oxygen contents can give very different values."], "substrate": {"formula": "KLaO2", "space_group": "R-3m", "lattice_lengths_A": [3.703, 3.703, 18.497], "face": "(10-14)", "cells_in_the_ending": 1, "outer_planes_before_relaxing": "KLaO, O at 0.4 Å, KLaO at 2.8 Å", "hse06_gap_eV": 5.13, "spin_orbit_coupling_included": true, "bare_ionisation_energy_eV": 4.73, "bare_electron_affinity_eV": -0.4}, "film": {"formula": "CuSe2", "space_group": "Pnnm", "lattice_lengths_A": [5.006, 6.195, 3.737], "face": "(010)", "cells_in_the_ending": 1, "outer_planes_before_relaxing": "Se, Cu at 0.7 Å, Se at 1.4 Å", "bare_work_function_eV": 5.23}, "fit": "3 cells of CuSe₂(010) on 2 of KLaO₂(10-14), with [001] along [1-210], in 55.6 Å² and 92 atoms; the film is strained by −0.1% and −0.9% in the plane and +1.1% along its normal", "values": {"electron_barrier_eV": 3.44, "hole_barrier_eV": 1.69, "work_of_separation_J_per_m2": 0.54, "shortest_distance_across_A": 1.92, "interface_dipole_eV": 2.2}, "standard_errors": {}, "definitions": {"electron_barrier_eV": "The substrate's conduction edge less the Fermi level.", "hole_barrier_eV": "The Fermi level less the substrate's valence edge.", "work_of_separation_J_per_m2": "The energy to part the interface into two relaxed slabs, with the film still strained.", "shortest_distance_across_A": "The shortest distance between an atom of the substrate and one of the film.", "interface_dipole_eV": "How far joining raises the film's levels against the substrate's, from where a common vacuum level puts them."}, "search": ["the learned potential PET-MAD, with D3's dispersion, relaxed 32 placings, and has a work of separation of 0.71 J/m² for this one", "KLaO₂ ends, before relaxing and in one cell of its face, in KLaO, O at 0.4 Å, KLaO at 2.8 Å", "CuSe₂ ends, before relaxing and in one cell of its face, in Se, Cu at 0.7 Å, Se at 1.4 Å"], "other_endings": [], "bonding": "shortest distance across 1.92 Å (Se–O, the film's atom first); contacts within 1.17 times their covalent radii and 0.7 Å of both atoms' shortest: Se–O 1.8 per nm² at 1.92 Å, Cu–La 1.8 per nm² at 3.35 Å, Se–K 3.6 per nm² at 3.39–3.41 Å, Se–La 7.2 per nm² at 3.49–3.60 Å, Cu–K 1.8 per nm² at 3.70 Å", "structure": {"cell_A": [[3.703, 0.0, 0.0], [0.0, 15.007, 0.0], [0.0, 0.0, 43.2]], "symbols": "O K La O O K La O O K La O O K La O O K La O O K La O O K La O O K La O O K La O O K La O O K La O O K La O O K La O O K La O Se Cu Se Se Cu Se Se Cu Se Se Cu Se Se Cu Se Se Cu Se Se Cu Se Se Cu Se Se Cu Se Se Cu Se Se Cu Se Se Cu Se", "substrate_atoms": 56, "positions_from_the_learned_potential_A": [[1.85, 6.31, 6.88], [0.0, 4.12, 6.78], [3.7, 0.26, 6.94], [1.85, 1.93, 7.13], [0.0, 0.55, 9.28], [1.85, 5.88, 9.54], [1.85, 2.17, 9.48], [3.7, 3.74, 9.72], [1.85, 2.35, 11.96], [3.7, 0.19, 12.15], [3.7, 3.94, 12.15], [1.85, 5.54, 12.35], [0.0, 4.18, 14.59], [1.85, 2.02, 14.79], [1.85, 5.77, 14.79], [3.7, 7.37, 14.98], [1.85, 6.01, 17.23], [3.7, 3.85, 17.42], [3.7, 0.1, 17.42], [1.85, 1.69, 17.62], [0.01, 0.25, 19.8], [1.86, 5.62, 20.04], [1.86, 1.86, 20.12], [0.01, 3.43, 20.27], [1.87, 2.07, 22.42], [0.04, 14.9, 22.89], [0.0, 3.73, 22.69], [1.87, 5.16, 22.58], [1.85, 13.81, 6.88], [0.0, 11.62, 6.78], [3.7, 7.76, 6.94], [1.85, 9.43, 7.13], [0.0, 8.05, 9.28], [1.85, 13.39, 9.54], [1.85, 9.67, 9.48], [3.7, 11.25, 9.72], [1.85, 9.85, 11.96], [3.7, 7.7, 12.15], [3.7, 11.45, 12.15], [1.85, 13.04, 12.35], [0.0, 11.68, 14.59], [1.85, 9.52, 14.79], [1.85, 13.28, 14.79], [3.7, 14.87, 14.98], [1.85, 13.51, 17.23], [3.7, 11.35, 17.42], [3.7, 7.6, 17.42], [1.85, 9.19, 17.62], [0.0, 7.76, 19.78], [1.85, 13.11, 20.12], [1.85, 9.38, 20.11], [3.7, 10.95, 20.32], [1.85, 9.56, 22.38], [0.05, 7.34, 22.83], [3.69, 11.14, 22.77], [1.84, 12.59, 22.7], [0.05, 6.0, 36.42], [1.91, 4.63, 35.5], [0.06, 2.96, 35.13], [1.9, 5.53, 33.21], [0.06, 2.09, 32.56], [1.91, 3.63, 31.84], [0.05, 6.17, 30.1], [1.9, 4.62, 29.4], [0.05, 3.04, 28.79], [1.91, 5.48, 26.86], [0.04, 2.13, 26.53], [1.89, 3.47, 25.59], [0.05, 11.0, 36.42], [1.91, 9.63, 35.5], [0.06, 7.97, 35.13], [1.9, 10.53, 33.21], [0.06, 7.09, 32.56], [1.91, 8.63, 31.84], [0.06, 11.13, 29.99], [1.91, 9.55, 29.52], [0.06, 8.1, 28.73], [1.91, 10.68, 26.07], [0.06, 7.09, 26.49], [1.92, 8.3, 25.49], [0.05, 1.0, 36.42], [1.91, 14.63, 35.5], [0.06, 12.97, 35.13], [1.9, 0.53, 33.21], [0.06, 12.09, 32.56], [1.91, 13.64, 31.84], [0.05, 1.11, 30.13], [1.9, 14.57, 29.35], [0.05, 13.01, 28.61], [1.9, 0.52, 26.94], [0.05, 12.29, 26.2], [1.89, 13.72, 25.41]], "relaxed_positions_A": [[1.85, 6.31, 6.88], [0.0, 4.12, 6.78], [3.7, 0.26, 6.94], [1.85, 1.93, 7.13], [0.0, 0.55, 9.28], [1.85, 5.88, 9.54], [1.85, 2.17, 9.48], [3.7, 3.74, 9.72], [1.85, 2.35, 11.96], [3.7, 0.19, 12.15], [3.7, 3.94, 12.15], [1.85, 5.54, 12.35], [0.0, 4.18, 14.59], [1.85, 2.02, 14.79], [1.85, 5.77, 14.79], [3.7, 7.37, 14.98], [1.85, 6.01, 17.23], [3.7, 3.85, 17.42], [3.7, 0.1, 17.42], [1.85, 1.69, 17.62], [0.0, 0.28, 19.88], [1.86, 5.65, 20.0], [1.85, 1.92, 20.08], [0.0, 3.51, 20.28], [1.86, 2.13, 22.42], [0.01, 15.2, 22.83], [0.01, 3.81, 22.67], [1.86, 5.25, 22.56], [1.85, 13.81, 6.88], [0.0, 11.62, 6.78], [3.7, 7.76, 6.94], [1.85, 9.43, 7.13], [0.0, 8.05, 9.28], [1.85, 13.39, 9.54], [1.85, 9.67, 9.48], [3.7, 11.25, 9.72], [1.85, 9.85, 11.96], [3.7, 7.7, 12.15], [3.7, 11.45, 12.15], [1.85, 13.04, 12.35], [0.0, 11.68, 14.59], [1.85, 9.52, 14.79], [1.85, 13.28, 14.79], [3.7, 14.87, 14.98], [1.85, 13.51, 17.23], [3.7, 11.35, 17.42], [3.7, 7.6, 17.42], [1.85, 9.19, 17.62], [0.0, 7.89, 19.85], [1.85, 13.19, 20.2], [1.85, 9.42, 20.07], [3.7, 11.04, 20.53], [1.85, 9.6, 22.44], [0.01, 7.31, 22.78], [3.7, 10.95, 22.88], [1.85, 12.69, 23.03], [0.03, 5.96, 36.4], [1.88, 4.6, 35.48], [0.03, 2.93, 35.11], [1.88, 5.5, 33.19], [0.03, 2.05, 32.54], [1.89, 3.6, 31.82], [0.03, 6.11, 30.05], [1.88, 4.57, 29.41], [0.03, 3.02, 28.8], [1.89, 5.41, 26.75], [0.03, 1.98, 26.53], [1.88, 3.32, 25.6], [0.03, 10.97, 36.4], [1.88, 9.6, 35.48], [0.03, 7.93, 35.11], [1.88, 10.5, 33.19], [0.03, 7.05, 32.54], [1.89, 8.6, 31.82], [0.03, 11.09, 29.79], [1.88, 9.51, 29.48], [0.03, 8.05, 28.71], [1.87, 10.6, 25.94], [0.03, 7.02, 26.47], [1.89, 8.22, 25.48], [0.03, 0.96, 36.4], [1.88, 14.6, 35.48], [0.03, 12.94, 35.11], [1.88, 0.5, 33.19], [0.03, 12.06, 32.54], [1.89, 13.6, 31.82], [0.03, 1.07, 30.08], [1.88, 14.59, 29.2], [0.03, 13.01, 28.42], [1.88, 0.46, 26.83], [0.01, 12.3, 25.95], [1.86, 13.47, 24.78]], "largest_force_eV_per_A": 0.026}, "run_times": ["structure search with the learned potential PET-MAD and D3 (92 atoms): 124 s on 16 vCPUs (AMD EPYC).", "r²SCAN+rVV10 potentials and edges of a bulk crystal in our DFT code (4 atoms): 4 s on 16 vCPUs (AMD EPYC).", "HSE06 band edges of a bulk crystal in our DFT code (4 atoms): 6 s on 16 vCPUs (AMD EPYC).", "r²SCAN+rVV10 relaxation of a slab in our DFT code, 3 runs (36 to 92 atoms): 49 to 685 s each on 16 vCPUs (AMD EPYC).", "r²SCAN+rVV10 single point of a slab in our DFT code, 3 runs (36 to 92 atoms): 31 to 141 s each on 16 vCPUs (AMD EPYC)."]}